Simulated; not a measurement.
{"formula": "NaGdBr4", "space_group": "P-1", "property": "magnetic ordering temperature, exchange couplings and magnons", "method": {"name": "r²SCAN+rVV10 fit to collinear orders' energies, with a classical Monte Carlo", "program": "The DFT code and UppASD 6.0.2", "known_error": "Our tests had too few crystals with such spins to give its error."}, "notes": ["These values belong to the calculated collinear order, which may well not be the real one, and another order would have others.", "The couplings are from the energies of collinear orders, with the relaxed crystal held. 16 runs were made, in cells of up to 24 atoms. The k-meshes have 12 to 36 points.", "The model leaves out anisotropy, which can hold a collinear order against a small gain.", "The Curie–Weiss temperature is much rougher than an ordering temperature, and can have the wrong sign where couplings compete.", "A coupling's neighbours are the number of such pairs that an atom of its first site has, on average.", "With the same couplings, quantum spins S would have mean-field and Curie–Weiss temperatures (S + 1)/S times as large as these classical ones.", "The model leaves out the spins' dipolar energy, which matters where they order at a few kelvin.", "The remaining notes are on the crystal's structure and ground state.", "The gap of a halide in r²SCAN+rVV10 is typically 25 to 35% too narrow, by our tests.", "r²SCAN+rVV10 can choose the wrong magnetic order, or give one to a crystal that really has none."], "caution": "Some of these results are doubtful; see the notes after them.", "values": {"curie_temperature_K": null, "mean_field_temperature_K": null, "curie_weiss_temperature_K": 0.37, "model_keeps_the_order": false, "magnon_bandwidth_meV": null, "mean_spins_with_what_they_induce_μB": {"Gd": 7.0}, "chief_couplings": [{"pair": "Gd–Gd", "distance_Å": 4.41, "neighbours": 1, "J_meV": -0.28}, {"pair": "Gd–Gd", "distance_Å": 4.57, "neighbours": 1, "J_meV": 0.05}, {"pair": "Gd–Gd", "distance_Å": 4.78, "neighbours": 1, "J_meV": 0.33}]}, "structure": {"cell": {"a": 6.85, "b": 7.073, "c": 7.354, "alpha": 89.92, "beta": 88.19, "gamma": 80.24}, "sites": [["Na", "2i", 0.2228, 0.1822, 0.0507], ["Gd", "2i", 0.2097, 0.6985, 0.4416], ["Br", "2i", 0.06, 0.5015, 0.7533], ["Br", "2i", 0.0936, 0.0009, 0.7142], ["Br", "2i", 0.3984, 0.776, 0.1194], ["Br", "2i", 0.4238, 0.3004, 0.3857]], "relaxed_in": "r²SCAN+rVV10", "starting_structure": "a guess, made by putting other elements into another crystal's structure, and relaxing or resizing it with learned potentials"}, "ground_state": {"method": "r²SCAN+rVV10", "program": "dft", "energy_above_hull_meV_per_atom": 19, "magnetic_order": "ferromagnetic", "kind_of_order_is_decided_in_this_method": false}, "notes_on_the_results": {"notes": ["They are fitted to E = −Σ J e·e over pairs of unit vectors, so a positive J favours parallel spins. There are 7 couplings, out to 7.4 Å, which take in those of longer bonds. Of the couplings, 4 are too small to tell from none, and taken as none. The fit misses the energies by 0.01 meV per spin, where those energies span 0.67 meV per spin. One of the orders lies 0.29 meV per spin below the calculated order.", "All of one atom's couplings add up to: Gd +0.10 meV.", "Cooled in UppASD, the model ends in a spiral or canted state, 0.28 meV per spin below this order. That gain is 85.5% of the cooled state's energy. In that state the Gd–Gd pairs at 4.41 Å that are parallel in this order have a mean cosine of −1.00.", "In a classical Monte Carlo (UppASD) the cooled state orders at 0.58 K, against 2.6 K in mean field. Since that state isn't the collinear order that was calculated, neither of its temperatures is given as a value. In one direction its order has next to no stiffness, since its layers or chains are hardly coupled or since couplings cancel, and a lone layer or chain of such spins never quite orders. So the Monte Carlo's figure is only an estimate: the temperature at which the order spreads across the finite sample that was simulated, or across one of its layers. Whether and where the real crystal orders would depend on its anisotropy and on quantum fluctuations, which are left out.", "The remaining notes are on the crystal's structure and ground state.", "The magnetic order is undecided, since the lowest states are too close to rank with confidence."]}, "run_times": {"this_property": ["r²SCAN+rVV10 single point, 16 runs (spin-polarised): from 9 s (24 atoms, 12 k-points) to 21 s (24 atoms, 3×3×3 k-mesh) on 16 vCPUs (Intel Xeon), summing to 4.0 min.", "UppASD, classical Heisenberg Monte Carlo temperature scan with the model's ground state (2 spins and 3 couplings per cell, supercells of some thousands of spins): 66 s on 16 vCPUs (AMD EPYC).", "Together these used 81 vCPU-minutes."]}}